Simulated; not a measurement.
{"series": "The cleavage of rock-salt SrO", "what_changes": "the plane", "about": "These values are gathered from the members' own records, and the series may have further members that aren't given here. A pair of members is compared in the methods that have both. The methods disagree on it if two put it in opposite orders, each by more than any stated margin, and it's otherwise too close to tell if one is within that margin. Signs are counted likewise. A percentage is null where the mean size is within the margin. Agreement between methods doesn't show that they're right.", "quantities": [{"quantity": "the lowest relaxed work of separation, in J/m²", "methods_and_checks": ["The work of separation is the energy to part the crystal at a cut, per unit area, and so is the sum of the two new faces' energies. The rigid one moves the two sides apart with no atom relaxed, and the traction is its slope with the opening. r²SCAN relaxed a member in VASP 6.6.1 (a patched build), and any other functional is a single point on its structures, strained to its own lattice but for HSE06 and r²SCAN+rVV10. On the cases calculated so far, the main method missed its check against published measurements, most of them taken from abstracts or at second hand: Griffith's toughness was off by 31% (0.18 MPa√m) at the median of 37 measured planes of brittle crystals, and too low in 25, and the order was right in 92% of the pairs whose measurements differ by over 30%. The plane of lowest toughness was one that is seen to cleave most readily in 36 of 47 crystals."], "members": [{"member": "(1 1 1)", "note": "The narrow slab's relaxation reaches its held middle, whose bonds changed by up to 2.5% and whose forces reach 1.3 eV/Å. So a thicker slab may give a lower work. The narrow slab relaxed without the dipole correction, though its faces' levels differ by 2.7 eV. With it its ions would move a little, and those levels with them. The cut's two faces differ, and charge or a field can pass between them through so thin a slab. The work may then depend on its thickness. The rigid cut has no gap, as is usual for a polar cut, whose work may be much lower with a stepped cut in a larger cell than was searched. HSE06 ended with another total moment than r²SCAN's, so its value may be another state's.", "r2SCAN": 2.65, "PBEsol": 2.46, "r2SCAN+rVV10": 2.97, "HSE06": 2.43}, {"member": "(1 0 0)", "r2SCAN": 1.229, "PBEsol": 1.13, "r2SCAN+rVV10": 1.501, "HSE06": 1.096}, {"member": "(1 1 0)", "r2SCAN": 1.963, "PBEsol": 1.825, "r2SCAN+rVV10": 2.27, "HSE06": 1.78}, {"member": "(2 1 0)", "note": "The wider slab's relaxation reaches its held middle, whose bonds changed by up to 5.2% and whose forces reach 0.2 eV/Å. So a thicker slab may give a lower work.", "r2SCAN": 1.767, "PBEsol": 1.637, "r2SCAN+rVV10": 2.08, "HSE06": 1.59}, {"member": "(2 1 1)", "note": "The narrow slab's relaxation reaches its held middle, whose bonds changed by up to 2.5% and whose forces reach 0.5 eV/Å. So a thicker slab may give a lower work.", "r2SCAN": 2.59, "PBEsol": 2.41, "r2SCAN+rVV10": 2.91, "HSE06": 2.4}], "agreement": {"margin": 0.03, "all methods": {"on_each_member's_sign": {"agree": 5, "disagree": 0}, "on_each_pair's_order": {"agree": 9, "disagree": 0, "too_close_to_tell": 1}}, "PBEsol against r2SCAN": {"on_each_member's_sign": {"agree": 5, "disagree": 0}, "on_each_pair's_order": {"agree": 10, "disagree": 0}, "mean_difference": -0.147, "mean_absolute_difference_as_percent_of_the_mean_size": 7.2, "mean_absolute_difference_in_changes_between_members_as_percent_of_their_mean_size": 6.3}, "r2SCAN+rVV10 against r2SCAN": {"on_each_member's_sign": {"agree": 5, "disagree": 0}, "on_each_pair's_order": {"agree": 10, "disagree": 0}, "mean_difference": 0.306, "mean_absolute_difference_as_percent_of_the_mean_size": 15.0, "mean_absolute_difference_in_changes_between_members_as_percent_of_their_mean_size": 3.0}, "HSE06 against r2SCAN": {"on_each_member's_sign": {"agree": 5, "disagree": 0}, "on_each_pair's_order": {"agree": 9, "disagree": 0, "too_close_to_tell": 1}, "mean_difference": -0.181, "mean_absolute_difference_as_percent_of_the_mean_size": 8.9, "mean_absolute_difference_in_changes_between_members_as_percent_of_their_mean_size": 5.1}}}, {"quantity": "the rigid work of separation, in J/m²", "methods_and_checks": ["The work of separation is the energy to part the crystal at a cut, per unit area, and so is the sum of the two new faces' energies. The rigid one moves the two sides apart with no atom relaxed, and the traction is its slope with the opening. r²SCAN relaxed a member in VASP 6.6.1 (a patched build), and any other functional is a single point on its structures, strained to its own lattice but for HSE06 and r²SCAN+rVV10. On the cases calculated so far, the main method missed its check against published measurements, most of them taken from abstracts or at second hand: Griffith's toughness was off by 31% (0.18 MPa√m) at the median of 37 measured planes of brittle crystals, and too low in 25, and the order was right in 92% of the pairs whose measurements differ by over 30%. The plane of lowest toughness was one that is seen to cleave most readily in 36 of 47 crystals."], "members": [{"member": "(1 1 1)", "note": "The narrow slab's relaxation reaches its held middle, whose bonds changed by up to 2.5% and whose forces reach 1.3 eV/Å. So a thicker slab may give a lower work. The narrow slab relaxed without the dipole correction, though its faces' levels differ by 2.7 eV. With it its ions would move a little, and those levels with them. The cut's two faces differ, and charge or a field can pass between them through so thin a slab. The work may then depend on its thickness. The rigid cut has no gap, as is usual for a polar cut, whose work may be much lower with a stepped cut in a larger cell than was searched. HSE06 ended with another total moment than r²SCAN's, so its value may be another state's.", "r2SCAN": 7.9, "PBEsol": 7.61, "r2SCAN+rVV10": 8.15}, {"member": "(1 0 0)", "r2SCAN": 1.279, "PBEsol": 1.183, "r2SCAN+rVV10": 1.558}, {"member": "(1 1 0)", "r2SCAN": 3.02, "PBEsol": 2.89, "r2SCAN+rVV10": 3.31}, {"member": "(2 1 0)", "note": "The wider slab's relaxation reaches its held middle, whose bonds changed by up to 5.2% and whose forces reach 0.2 eV/Å. So a thicker slab may give a lower work.", "r2SCAN": 2.39, "PBEsol": 2.26, "r2SCAN+rVV10": 2.68}, {"member": "(2 1 1)", "note": "The narrow slab's relaxation reaches its held middle, whose bonds changed by up to 2.5% and whose forces reach 0.5 eV/Å. So a thicker slab may give a lower work.", "r2SCAN": 5.06, "PBEsol": 4.83, "r2SCAN+rVV10": 5.33}], "agreement": {"margin": 0.03, "all methods": {"on_each_member's_sign": {"agree": 5, "disagree": 0}, "on_each_pair's_order": {"agree": 10, "disagree": 0}}, "PBEsol against r2SCAN": {"on_each_member's_sign": {"agree": 5, "disagree": 0}, "on_each_pair's_order": {"agree": 10, "disagree": 0}, "mean_difference": -0.175, "mean_absolute_difference_as_percent_of_the_mean_size": 4.5, "mean_absolute_difference_in_changes_between_members_as_percent_of_their_mean_size": 3.1}, "r2SCAN+rVV10 against r2SCAN": {"on_each_member's_sign": {"agree": 5, "disagree": 0}, "on_each_pair's_order": {"agree": 10, "disagree": 0}, "mean_difference": 0.276, "mean_absolute_difference_as_percent_of_the_mean_size": 7.0, "mean_absolute_difference_in_changes_between_members_as_percent_of_their_mean_size": 0.6}}}, {"quantity": "the peak of the rigid traction, in GPa", "methods_and_checks": ["The work of separation is the energy to part the crystal at a cut, per unit area, and so is the sum of the two new faces' energies. The rigid one moves the two sides apart with no atom relaxed, and the traction is its slope with the opening. r²SCAN relaxed a member in VASP 6.6.1 (a patched build), and any other functional is a single point on its structures, strained to its own lattice but for HSE06 and r²SCAN+rVV10. On the cases calculated so far, the main method missed its check against published measurements, most of them taken from abstracts or at second hand: Griffith's toughness was off by 31% (0.18 MPa√m) at the median of 37 measured planes of brittle crystals, and too low in 25, and the order was right in 92% of the pairs whose measurements differ by over 30%. The plane of lowest toughness was one that is seen to cleave most readily in 36 of 47 crystals."], "members": [{"member": "(1 1 1)", "note": "The narrow slab's relaxation reaches its held middle, whose bonds changed by up to 2.5% and whose forces reach 1.3 eV/Å. So a thicker slab may give a lower work. The narrow slab relaxed without the dipole correction, though its faces' levels differ by 2.7 eV. With it its ions would move a little, and those levels with them. The cut's two faces differ, and charge or a field can pass between them through so thin a slab. The work may then depend on its thickness. The rigid cut has no gap, as is usual for a polar cut, whose work may be much lower with a stepped cut in a larger cell than was searched. HSE06 ended with another total moment than r²SCAN's, so its value may be another state's.", "r2SCAN": 42.2, "PBEsol": 40.3, "r2SCAN+rVV10": 42.7}, {"member": "(1 0 0)", "r2SCAN": 9.44, "PBEsol": 9.09, "r2SCAN+rVV10": 10.4}, {"member": "(1 1 0)", "r2SCAN": 16.8, "PBEsol": 16.4, "r2SCAN+rVV10": 17.7}, {"member": "(2 1 0)", "note": "The wider slab's relaxation reaches its held middle, whose bonds changed by up to 5.2% and whose forces reach 0.2 eV/Å. So a thicker slab may give a lower work.", "r2SCAN": 13.6, "PBEsol": 13.2, "r2SCAN+rVV10": 14.5}, {"member": "(2 1 1)", "note": "The narrow slab's relaxation reaches its held middle, whose bonds changed by up to 2.5% and whose forces reach 0.5 eV/Å. So a thicker slab may give a lower work.", "r2SCAN": 23.1, "PBEsol": 22.3, "r2SCAN+rVV10": 23.9}], "agreement": {"margin": 0.3, "all methods": {"on_each_member's_sign": {"agree": 5, "disagree": 0}, "on_each_pair's_order": {"agree": 10, "disagree": 0}}, "PBEsol against r2SCAN": {"on_each_member's_sign": {"agree": 5, "disagree": 0}, "on_each_pair's_order": {"agree": 10, "disagree": 0}, "mean_difference": -0.77, "mean_absolute_difference_as_percent_of_the_mean_size": 3.7, "mean_absolute_difference_in_changes_between_members_as_percent_of_their_mean_size": 4.7}, "r2SCAN+rVV10 against r2SCAN": {"on_each_member's_sign": {"agree": 5, "disagree": 0}, "on_each_pair's_order": {"agree": 10, "disagree": 0}, "mean_difference": 0.812, "mean_absolute_difference_as_percent_of_the_mean_size": 3.9, "mean_absolute_difference_in_changes_between_members_as_percent_of_their_mean_size": 1.4}}}, {"quantity": "Griffith's toughness at its least, in MPa√m", "methods_and_checks": ["The work of separation is the energy to part the crystal at a cut, per unit area, and so is the sum of the two new faces' energies. The rigid one moves the two sides apart with no atom relaxed, and the traction is its slope with the opening. r²SCAN relaxed a member in VASP 6.6.1 (a patched build), and any other functional is a single point on its structures, strained to its own lattice but for HSE06 and r²SCAN+rVV10. On the cases calculated so far, the main method missed its check against published measurements, most of them taken from abstracts or at second hand: Griffith's toughness was off by 31% (0.18 MPa√m) at the median of 37 measured planes of brittle crystals, and too low in 25, and the order was right in 92% of the pairs whose measurements differ by over 30%. The plane of lowest toughness was one that is seen to cleave most readily in 36 of 47 crystals."], "members": [{"member": "(1 1 1)", "note": "The narrow slab's relaxation reaches its held middle, whose bonds changed by up to 2.5% and whose forces reach 1.3 eV/Å. So a thicker slab may give a lower work. The narrow slab relaxed without the dipole correction, though its faces' levels differ by 2.7 eV. With it its ions would move a little, and those levels with them. The cut's two faces differ, and charge or a field can pass between them through so thin a slab. The work may then depend on its thickness. The rigid cut has no gap, as is usual for a polar cut, whose work may be much lower with a stepped cut in a larger cell than was searched. HSE06 ended with another total moment than r²SCAN's, so its value may be another state's.", "r2SCAN": 0.64}, {"member": "(1 0 0)", "r2SCAN": 0.442}, {"member": "(1 1 0)", "r2SCAN": 0.55}, {"member": "(2 1 0)", "note": "The wider slab's relaxation reaches its held middle, whose bonds changed by up to 5.2% and whose forces reach 0.2 eV/Å. So a thicker slab may give a lower work.", "r2SCAN": 0.52}, {"member": "(2 1 1)", "note": "The narrow slab's relaxation reaches its held middle, whose bonds changed by up to 2.5% and whose forces reach 0.5 eV/Å. So a thicker slab may give a lower work.", "r2SCAN": 0.63}]}]}